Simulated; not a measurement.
{"material": "P-3m1 La₂O₃(0001) on P6₃mc CdSe(11-20)", "family": "junctions of semiconductors and insulators", "design": {"substrate": "CdSe", "film": "La2O3", "fit": 1}, "method": "One abrupt interface between two stoichiometric slabs in vacuum, at 0 K, with the film strained to the substrate. Each crystal was relaxed beforehand in r²SCAN+rVV10 in VASP. The learned potential PET-MAD ranked its faces and endings, and with D3 chose the arrangement, and but for a ferromagnet set the film's thinning and inner displacements and each slab's far face, which DFT holds as they are. r²SCAN+rVV10 in our DFT code (PAW, 480 eV, dipole correction) relaxed up to 6 Å on each side of the interface, and the same atoms of each slab alone, for up to three pairs of endings. The values are those of the pair with the highest work of separation less what its two cuts cost in the potential. Band edges are those of the unstrained bulk crystals in HSE06, plus any spin–orbit shift from r²SCAN in VASP, lined up by the atoms' potentials in each slab's middle, and followed to the interface along any field there.", "check_against_measurements": {"summary": "The valence offsets were compared with published measurements on 103 pairs, whatever face was measured, and the conduction offsets on 40, many of them derived from measured gaps. They were 0.91 and 0.93 eV off (root mean square). Half of the valence offsets were within 0.38 eV, but 19 missed by over 1 eV, and the worst by 3.9 eV. Sorted afterwards, those with a face that is said to be made neutral by a partly filled plane, or with a warning of a field, did no better than predicting no change, and those with a gap of over 6 eV were about 1.2 eV off. The work and the dipole are unchecked. About a fifth of the library was added after this comparison: most of its magnets, ordered alloys and semimetals, every crystal of over 24 atoms, and those with Pr, Nd or a noble gas.", "properties": {"valence offset": {"bar": "missed, with a mean error in a change of 0.92 eV, against a bar of 0.35 and 1.76 for predicting no change", "least_change_taken_as_resolved": "0.95 eV"}, "conduction offset": {"bar": "missed, with a mean error in a change of 0.70 eV, against a bar of 0.35 and 1.42 for predicting no change", "least_change_taken_as_resolved": "0.95 eV"}}}, "warnings": ["Nothing tests whether the two crystals would react, or whether this interface could be grown. Other faces, endings or oxygen contents can give very different values."], "substrate": {"formula": "CdSe", "space_group": "P6_3mc", "lattice_lengths_A": [4.328, 4.328, 7.049], "face": "(11-20)", "cells_in_the_ending": 1, "outer_planes_before_relaxing": "Cd₂Se₂, Cd₂Se₂ at 2.2 Å", "hse06_gap_eV": 1.46, "spin_orbit_coupling_included": true, "bare_ionisation_energy_eV": 6.15, "bare_electron_affinity_eV": 4.69}, "film": {"formula": "La2O3", "space_group": "P-3m1", "lattice_lengths_A": [3.924, 3.924, 6.077], "face": "(0001)", "cells_in_the_ending": 1, "outer_planes_before_relaxing": "O, La at 0.7 Å, O at 2.1 Å", "hse06_gap_eV": 5.27, "spin_orbit_coupling_included": true, "bare_ionisation_energy_eV": 6.34, "bare_electron_affinity_eV": 1.07}, "fit": "4 cells of La₂O₃(0001) on 1 of CdSe(11-20), with [1-100] along [0001], in 52.8 Å² and 104 atoms; the film is strained by +3.7% and −4.5% in the plane and +1.0% along its normal", "values": {"valence_offset_eV": -1.09, "conduction_offset_eV": 2.73, "work_of_separation_J_per_m2": 0.59, "shortest_distance_across_A": 2.24, "interface_dipole_eV": -0.89, "alignment": "straddling (type I), with the lower conduction edge in CdSe and the higher valence edge in CdSe"}, "standard_errors": {}, "definitions": {"valence_offset_eV": "The film's valence edge less the substrate's.", "conduction_offset_eV": "The film's conduction edge less the substrate's.", "work_of_separation_J_per_m2": "The energy to part the interface into two relaxed slabs, with the film still strained.", "shortest_distance_across_A": "The shortest distance between an atom of the substrate and one of the film.", "interface_dipole_eV": "How far joining raises the film's levels against the substrate's, from where a common vacuum level puts them."}, "search": ["the learned potential PET-MAD, with D3's dispersion, relaxed 32 placings, and has a work of separation of 0.68 J/m² for this one", "CdSe ends, before relaxing and in one cell of its face, in Cd₂Se₂, Cd₂Se₂ at 2.2 Å", "La₂O₃ ends, before relaxing and in one cell of its face, in O, La at 0.7 Å, O at 2.1 Å"], "other_endings": [], "bonding": "shortest distance across 2.24 Å (O–Cd, the film's atom first); contacts within 1.17 times their covalent radii and 0.7 Å of both atoms' shortest: O–Cd 3.8 per nm² at 2.24–2.29 Å, La–Se 7.6 per nm² at 3.41–3.56 Å", "structure": {"cell_A": [[7.049, 0.0, 0.0], [0.0, 7.497, 0.0], [0.0, 0.0, 53.76]], "symbols": "Cd Cd Se Se Cd Cd Se Se Cd Cd Se Se Cd Cd Se Se Cd Cd Se Se Cd Cd Se Se Cd Cd Se Se Cd Cd Se Se Cd Cd Se Se Cd Cd Se Se Cd Cd Se Se O La O La O O La O La O O La O La O O La O La O O La O La O O La O La O O La O La O O La O La O O La O La O O La O La O O La O La O O La O La O", "substrate_atoms": 44, "positions_from_the_learned_potential_A": [[6.67, 4.56, 7.25], [3.14, 2.93, 7.26], [4.26, 5.13, 6.56], [0.74, 2.36, 6.56], [7.03, 1.24, 8.8], [3.5, 6.25, 8.8], [4.35, 1.27, 8.9], [0.82, 6.22, 8.89], [7.02, 4.98, 11.08], [3.49, 2.51, 11.08], [4.36, 5.01, 11.01], [0.84, 2.48, 11.01], [7.05, 1.25, 13.2], [3.52, 6.25, 13.2], [4.39, 1.25, 13.2], [0.87, 6.25, 13.2], [7.05, 5.0, 15.36], [3.52, 2.5, 15.36], [4.39, 5.0, 15.36], [0.87, 2.5, 15.36], [7.05, 1.25, 17.52], [3.52, 6.25, 17.52], [4.39, 1.25, 17.52], [0.87, 6.25, 17.52], [7.05, 5.0, 19.69], [3.52, 2.5, 19.69], [4.39, 5.0, 19.69], [0.87, 2.5, 19.69], [7.05, 1.25, 21.85], [3.52, 6.25, 21.85], [4.39, 1.25, 21.85], [0.87, 6.25, 21.85], [7.04, 4.99, 23.98], [3.54, 2.52, 23.99], [4.38, 5.03, 24.06], [0.89, 2.51, 23.98], [0.02, 1.22, 26.09], [3.49, 6.31, 26.18], [4.41, 1.3, 26.19], [0.84, 6.22, 26.18], [6.92, 4.8, 28.12], [3.5, 2.78, 28.13], [4.28, 5.29, 28.49], [0.91, 2.4, 28.22], [2.88, 0.72, 47.2], [4.14, 2.6, 46.58], [5.07, 0.72, 45.0], [2.6, 0.72, 43.49], [3.86, 2.59, 42.81], [2.57, 0.72, 41.04], [3.84, 2.59, 40.38], [4.95, 0.72, 38.86], [2.53, 0.72, 37.35], [3.8, 2.59, 36.69], [2.54, 0.72, 34.81], [3.9, 2.58, 34.23], [5.15, 0.91, 32.85], [2.05, 0.72, 31.02], [3.59, 2.44, 30.41], [2.88, 4.47, 47.2], [4.14, 6.34, 46.58], [5.07, 4.47, 45.0], [2.6, 4.47, 43.49], [3.86, 6.34, 42.81], [2.57, 4.47, 41.04], [3.84, 6.34, 40.38], [4.95, 4.47, 38.86], [2.53, 4.47, 37.35], [3.8, 6.34, 36.69], [2.54, 4.47, 34.77], [3.78, 6.37, 34.18], [5.13, 4.24, 32.73], [2.24, 4.41, 31.13], [3.35, 6.38, 31.6], [6.4, 2.59, 47.2], [0.62, 4.47, 46.58], [1.55, 2.6, 45.0], [6.12, 2.59, 43.49], [0.33, 4.47, 42.81], [6.1, 2.59, 41.04], [0.31, 4.47, 40.38], [1.43, 2.59, 38.86], [6.06, 2.59, 37.35], [0.28, 4.47, 36.69], [6.07, 2.6, 35.01], [0.2, 4.48, 34.23], [1.19, 2.57, 32.39], [5.88, 2.56, 31.09], [0.13, 4.66, 30.35], [6.4, 6.34, 47.2], [0.62, 0.72, 46.58], [1.55, 6.34, 45.0], [6.12, 6.34, 43.49], [0.33, 0.72, 42.81], [6.1, 6.34, 41.04], [0.31, 0.72, 40.38], [1.43, 6.34, 38.86], [6.06, 6.34, 37.35], [0.28, 0.72, 36.69], [5.98, 6.33, 34.96], [0.19, 0.69, 34.23], [0.76, 6.32, 32.7], [5.79, 6.32, 31.32], [6.91, 0.57, 30.47]], "relaxed_positions_A": [[6.67, 4.56, 7.25], [3.14, 2.93, 7.26], [4.26, 5.13, 6.56], [0.74, 2.36, 6.56], [7.03, 1.24, 8.8], [3.5, 6.25, 8.8], [4.35, 1.27, 8.9], [0.82, 6.22, 8.89], [7.02, 4.98, 11.08], [3.49, 2.51, 11.08], [4.36, 5.01, 11.01], [0.84, 2.48, 11.01], [7.05, 1.25, 13.2], [3.52, 6.25, 13.2], [4.39, 1.25, 13.2], [0.87, 6.25, 13.2], [7.05, 5.0, 15.36], [3.52, 2.5, 15.36], [4.39, 5.0, 15.36], [0.87, 2.5, 15.36], [7.05, 1.25, 17.52], [3.52, 6.25, 17.52], [4.39, 1.25, 17.52], [0.87, 6.25, 17.52], [7.05, 5.0, 19.69], [3.52, 2.5, 19.69], [4.39, 5.0, 19.69], [0.87, 2.5, 19.69], [7.05, 1.25, 21.85], [3.52, 6.25, 21.85], [4.39, 1.25, 21.85], [0.87, 6.25, 21.85], [7.05, 4.99, 24.01], [3.54, 2.52, 24.01], [4.4, 5.03, 24.04], [0.9, 2.51, 23.96], [0.03, 1.21, 26.08], [3.51, 6.31, 26.18], [4.43, 1.31, 26.19], [0.86, 6.21, 26.19], [6.91, 4.77, 28.14], [3.48, 2.79, 28.14], [4.3, 5.29, 28.48], [0.9, 2.37, 28.21], [2.86, 0.72, 47.22], [4.13, 2.6, 46.6], [5.06, 0.72, 45.02], [2.58, 0.72, 43.51], [3.84, 2.59, 42.83], [2.56, 0.72, 41.06], [3.82, 2.59, 40.4], [4.93, 0.72, 38.88], [2.52, 0.72, 37.37], [3.78, 2.59, 36.71], [2.51, 0.72, 34.81], [3.87, 2.58, 34.24], [5.1, 0.91, 32.83], [2.1, 0.73, 31.1], [3.6, 2.47, 30.4], [2.86, 4.47, 47.22], [4.13, 6.34, 46.6], [5.06, 4.47, 45.02], [2.58, 4.47, 43.51], [3.84, 6.34, 42.83], [2.56, 4.47, 41.06], [3.82, 6.34, 40.4], [4.93, 4.47, 38.88], [2.52, 4.47, 37.37], [3.78, 6.34, 36.71], [2.52, 4.47, 34.79], [3.75, 6.36, 34.19], [5.08, 4.25, 32.73], [2.27, 4.43, 31.19], [3.4, 6.38, 31.57], [6.39, 2.59, 47.22], [0.6, 4.47, 46.6], [1.53, 2.6, 45.02], [6.1, 2.59, 43.51], [0.32, 4.47, 42.83], [6.08, 2.59, 41.06], [0.3, 4.47, 40.4], [1.41, 2.59, 38.88], [6.04, 2.59, 37.37], [0.26, 4.47, 36.71], [6.05, 2.6, 35.02], [0.19, 4.47, 34.26], [1.22, 2.59, 32.47], [5.89, 2.58, 31.11], [0.14, 4.65, 30.36], [6.39, 6.34, 47.22], [0.6, 0.72, 46.6], [1.53, 6.34, 45.02], [6.1, 6.34, 43.51], [0.32, 0.72, 42.83], [6.08, 6.34, 41.06], [0.3, 0.72, 40.4], [1.41, 6.34, 38.88], [6.04, 6.34, 37.37], [0.26, 0.72, 36.71], [5.96, 6.33, 34.95], [0.17, 0.7, 34.25], [0.84, 6.31, 32.72], [5.82, 6.33, 31.34], [6.96, 0.6, 30.55]], "largest_force_eV_per_A": 0.027}, "run_times": ["structure search with the learned potential PET-MAD and D3 (104 atoms): 217 s on 16 vCPUs (AMD EPYC).", "r²SCAN+rVV10 potentials and edges of a bulk crystal in our DFT code, 2 runs (4 to 5 atoms): 6 s each on 16 vCPUs (AMD EPYC).", "HSE06 band edges of a bulk crystal in our DFT code, 2 runs (4 to 5 atoms): 7 to 26 s each on 16 vCPUs (AMD EPYC, Intel Xeon).", "r²SCAN+rVV10 relaxation of a slab in our DFT code, 3 runs (44 to 104 atoms): 45 to 220 s each on 16 vCPUs (AMD EPYC).", "r²SCAN+rVV10 single point of a slab in our DFT code, 3 runs (44 to 104 atoms): 38 to 399 s each on 16 vCPUs (AMD EPYC, Intel Xeon)."]}